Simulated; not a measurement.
{"material": "Fm-3m PbS(100) on F-43m CdS(100)", "family": "junctions of semiconductors and insulators", "design": {"substrate": "CdS F-43m", "film": "PbS", "fit": 1}, "method": "One abrupt interface between two stoichiometric slabs in vacuum, at 0 K, with the film strained to the substrate. Indices are on the axes of each space group's standard setting. Each crystal was relaxed beforehand in r²SCAN+rVV10 in VASP. The learned potential PET-MAD ranked its faces and endings, and with D3 chose the arrangement, and but for magnetic metals and some other magnets set the film's thinning and inner displacements and each slab's far face, which DFT holds as they are. r²SCAN+rVV10 in our DFT code (PAW, 480 eV, dipole correction) relaxed up to 6 Å on each side of the interface, and the same atoms of each slab alone, for up to three pairs of endings. The values are those of the pair with the highest work of separation less the cost of its two cuts, which is the potential's less what the bare slabs gain in DFT. Band edges are those of the unstrained bulk crystals in HSE06, plus any spin–orbit shift, lined up by the atoms' potentials in each slab's middle, and followed to the interface along any field there. The spin–orbit shifts of PbS are HSE06's own, on that build. They're how far the whole zone's edges move, against the mean potential, when the coupling is turned on. The spin–orbit shifts of CdS are from r²SCAN in VASP.", "check_against_measurements": {"summary": "The valence offsets were compared with published measurements on 103 pairs, whatever face was measured, and the conduction offsets on 40, many of them derived from measured gaps. They were 0.91 and 0.93 eV off (root mean square). Half of the valence offsets were within 0.38 eV, but 19 missed by over 1 eV, and the worst by 3.9 eV. Sorted afterwards, those with a face that is said to be made neutral by a partly filled plane, or with a warning of a field, did no better than predicting no change, and those with a gap of over 6 eV were about 1.2 eV off. The work and the dipole are unchecked. About a fifth of the library was added after this comparison: most of its magnets, ordered alloys and semimetals, every crystal of over 24 atoms, and those with Pr, Nd or a noble gas.", "properties": {"valence offset": {"bar": "missed, with a mean error in a change of 0.92 eV, against a bar of 0.35 and 1.76 for predicting no change", "least_change_taken_as_resolved": "0.95 eV"}, "conduction offset": {"bar": "missed, with a mean error in a change of 0.70 eV, against a bar of 0.35 and 1.42 for predicting no change", "least_change_taken_as_resolved": "0.95 eV"}}}, "known_limit": "Our DFT code often warns that a k-mesh, which is shifted off Γ, lacks the crystal's symmetry. For 107 bulk crystals with that warning, the HSE06 gaps were within 0.1 eV of VASP's. Its effect on the slabs is untested.", "warnings": ["Nothing tests how far the two crystals would react in time, or whether this interface could be grown. Other faces, endings or oxygen contents can give very different values."], "caution": "Some of these results are doubtful; see the notes after them.", "substrate": {"formula": "CdS", "space_group": "F-43m", "lattice_lengths_A": [5.862, 5.862, 5.862], "face": "(100)", "cells_in_the_ending": 2, "outer_planes_before_relaxing": "Cd, S₂ at 1.5 Å, Cd₂ at 2.9 Å", "on_the_relaxed_bare_face": "each element's outermost atom lies at a depth of 0.0 Å for Cd and 0.2 Å for S", "hse06_gap_eV": 2.11, "r2scan_rvv10_gap_without_spin_orbit_coupling_eV": 1.5, "spin_orbit_coupling_included": true, "bare_ionisation_energy_eV": 6.21, "bare_electron_affinity_eV": 4.1}, "film": {"formula": "PbS", "space_group": "Fm-3m", "lattice_lengths_A": [5.944, 5.944, 5.944], "face": "(100)", "cells_in_the_ending": 1, "outer_planes_before_relaxing": "PbS, PbS at 3.0 Å", "on_the_relaxed_bare_face": "each element's outermost atom lies at a depth of 0.0 Å for Pb and 0.1 Å for S", "note": "The lattice lengths are the unstrained crystal's, and the bare levels the strained film's.", "hse06_gap_eV": 0.3, "r2scan_rvv10_gap_without_spin_orbit_coupling_eV": 0.59, "spin_orbit_coupling_included": true, "bare_ionisation_energy_eV": 4.33, "bare_electron_affinity_eV": 4.02}, "fit": "2 cells of PbS(100) on 2 of CdS(100), with [010] along [001], in 34.4 Å² and 64 atoms; the film is strained by −1.4% and −1.4% in the plane and +0.6% along its normal", "values": {"valence_offset_eV": 1.5, "conduction_offset_eV": -0.31, "work_of_separation_J_per_m2": 0.64, "shortest_distance_across_A": 2.64, "interface_dipole_eV": -0.39, "alignment": "straddling (type I), with the lower conduction edge in PbS and the higher valence edge in PbS"}, "standard_errors": {}, "definitions": {"valence_offset_eV": "The film's valence edge less the substrate's.", "conduction_offset_eV": "The film's conduction edge less the substrate's.", "work_of_separation_J_per_m2": "The energy to part the interface into two relaxed slabs, with the film still strained.", "shortest_distance_across_A": "The shortest distance between an atom of the substrate and one of the film.", "interface_dipole_eV": "How far joining raises the film's levels against the substrate's, from where a common vacuum level puts them."}, "search": ["the learned potential PET-MAD, with D3's dispersion, relaxed 32 placings of 2 pairs of endings, and has a work of separation of 0.65 J/m² for this one", "CdS(100) is made neutral by a partly filled outer plane, and ends, before relaxing and in 2 cells of its face, in Cd, S₂ at 1.5 Å, Cd₂ at 2.9 Å", "PbS ends, before relaxing and in one cell of its face, in PbS, PbS at 3.0 Å"], "other_endings": null, "bonding": "shortest distance across 2.64 Å (S–Cd, the film's atom first); contacts within 1.17 times their covalent radii and 0.7 Å of both atoms' shortest: S–Cd 2.9 per nm² at 2.64 Å", "structure": {"cell_A": [[4.145, 4.145, 0.0], [-4.145, 4.145, 0.0], [0.0, 0.0, 60.48]], "symbols": "Cd S S Cd Cd S S Cd Cd S S Cd Cd S S Cd Cd S S Cd Cd S S Cd Cd S S Cd Cd S S Cd Pb S Pb S Pb S Pb S Pb S Pb S Pb S Pb S Pb S Pb S Pb S Pb S Pb S Pb S Pb S Pb S", "substrate_atoms": 32, "positions_from_the_learned_potential_A": [[0.0, 8.28, 7.91], [1.82, 4.14, 8.12], [-1.82, 4.14, 8.11], [-2.07, 6.21, 9.61], [2.07, 6.22, 9.61], [0.0, 2.06, 11.09], [-0.0, 6.23, 11.09], [-0.0, 0.0, 12.54], [-0.0, 4.15, 12.54], [2.07, 4.15, 14.01], [-2.07, 4.15, 14.01], [-2.07, 6.22, 15.47], [-2.07, 2.07, 15.47], [-0.0, 2.07, 16.94], [-0.0, 6.22, 16.94], [-4.15, 4.15, 18.4], [0.0, 4.15, 18.4], [2.07, 4.15, 19.87], [-2.07, 4.15, 19.87], [2.07, 2.07, 21.33], [-2.07, 2.07, 21.33], [-0.0, 2.07, 22.8], [-0.0, 6.22, 22.8], [-4.15, 4.15, 24.26], [0.0, 4.15, 24.26], [2.06, 4.15, 25.71], [-2.06, 4.14, 25.76], [2.03, 2.11, 27.17], [2.03, 6.17, 27.18], [-0.01, 1.85, 28.66], [-0.02, 6.45, 28.65], [-0.43, 4.15, 29.25], [2.37, 4.14, 52.57], [0.3, 6.22, 52.5], [0.3, 6.22, 49.71], [2.37, 4.15, 49.77], [2.37, 4.15, 46.61], [0.29, 6.22, 46.61], [0.29, 6.22, 43.62], [2.37, 4.15, 43.62], [2.37, 4.15, 40.62], [0.29, 6.22, 40.62], [0.29, 6.22, 37.63], [2.37, 4.15, 37.63], [2.32, 4.15, 34.54], [0.29, 6.25, 34.64], [0.28, 6.38, 31.67], [2.25, 4.15, 31.71], [-1.78, 4.14, 52.57], [0.3, 2.08, 52.5], [0.3, 2.08, 49.71], [-1.77, 4.15, 49.77], [-1.78, 4.15, 46.61], [0.29, 2.08, 46.61], [0.29, 2.08, 43.62], [-1.78, 4.15, 43.62], [-1.78, 4.15, 40.62], [0.29, 2.08, 40.62], [0.29, 2.08, 37.63], [-1.78, 4.15, 37.63], [-1.74, 4.15, 34.66], [0.3, 2.04, 34.65], [0.28, 1.92, 31.66], [-1.68, 4.15, 31.6]], "relaxed_positions_A": [[0.0, 8.28, 7.91], [1.82, 4.14, 8.12], [-1.82, 4.14, 8.11], [-2.07, 6.21, 9.61], [2.07, 6.22, 9.61], [0.0, 2.06, 11.09], [-0.0, 6.23, 11.09], [0.0, 0.0, 12.54], [0.0, 4.15, 12.54], [2.07, 4.15, 14.01], [-2.07, 4.15, 14.01], [-2.07, 6.22, 15.47], [-2.07, 2.07, 15.47], [0.0, 2.07, 16.94], [0.0, 6.22, 16.94], [-4.15, 4.15, 18.4], [0.0, 4.15, 18.4], [2.07, 4.15, 19.87], [-2.07, 4.15, 19.87], [2.07, 2.07, 21.33], [-2.07, 2.07, 21.33], [0.0, 2.07, 22.8], [0.0, 6.22, 22.8], [-4.15, 4.15, 24.26], [0.0, 4.15, 24.26], [2.06, 4.15, 25.7], [-2.06, 4.15, 25.74], [2.03, 2.11, 27.18], [2.03, 6.18, 27.19], [-0.02, 1.84, 28.65], [-0.02, 6.45, 28.65], [-0.39, 4.15, 29.27], [2.36, 4.14, 52.56], [0.29, 6.22, 52.5], [0.29, 6.22, 49.71], [2.36, 4.15, 49.77], [2.35, 4.15, 46.6], [0.28, 6.22, 46.6], [0.28, 6.22, 43.61], [2.35, 4.15, 43.61], [2.35, 4.15, 40.62], [0.28, 6.22, 40.62], [0.28, 6.22, 37.63], [2.35, 4.15, 37.63], [2.31, 4.15, 34.56], [0.28, 6.25, 34.64], [0.29, 6.38, 31.69], [2.25, 4.15, 31.69], [-1.79, 4.14, 52.56], [0.29, 2.08, 52.5], [0.29, 2.08, 49.71], [-1.78, 4.15, 49.77], [-1.79, 4.15, 46.6], [0.28, 2.08, 46.6], [0.28, 2.08, 43.61], [-1.79, 4.15, 43.61], [-1.79, 4.15, 40.62], [0.28, 2.08, 40.62], [0.28, 2.08, 37.63], [-1.79, 4.15, 37.63], [-1.74, 4.15, 34.69], [0.28, 2.04, 34.64], [0.29, 1.91, 31.69], [-1.65, 4.15, 31.59]], "largest_force_eV_per_A": 0.041}, "notes_on_the_results": {"warnings": ["CdS's bare levels, and so the dipole, are those of its partly filled plane, and may be far from a real surface's. So may the line-up, where the crystals hardly bond.", "Spin–orbit coupling may close or invert PbS's gap, so its edges may be out by a few tenths of an eV.", "Alone, the slab of CdS has rearranged, moving an atom of Cd by 1.2 Å, much as in the joined cell. Its bare levels are that slab's, and the work is measured against it.", "The comparison with measurements had no search of the whole zone, and took every spin–orbit shift from r²SCAN, so it doesn't test how the edges of PbS are found here."], "why_null": "Values of other_endings that aren't known to be sound are left out."}, "run_times": ["structure search with the learned potential PET-MAD and D3 (64 atoms): 146 s on 16 vCPUs (AMD EPYC).", "r²SCAN+rVV10 potentials and edges of a bulk crystal in our DFT code, 2 runs (2 atoms): 5 to 13 s each on 16 vCPUs (AMD EPYC, Intel Xeon).", "HSE06 band edges of a bulk crystal in our DFT code, 2 runs (2 atoms): 7 to 8 s each on 16 vCPUs (AMD EPYC, Intel Xeon).", "r²SCAN+rVV10 relaxation of a slab in our DFT code, 5 runs (32 to 64 atoms): 21 to 213 s each on 16 vCPUs (AMD EPYC, Intel Xeon).", "r²SCAN+rVV10 single point of a slab in our DFT code, 5 runs (32 to 64 atoms): 11 to 63 s each on 16 vCPUs (AMD EPYC).", "HSE06 band edges of CdS, at listed points and over the zone, in our DFT code (2 atoms): 10 s on 16 vCPUs (AMD EPYC).", "HSE06 band edges of PbS, at listed points and over the zone, in our DFT code (2 atoms): 9 s on 16 vCPUs (AMD EPYC).", "HSE06 band edges of PbS over the zone, without and with spin–orbit coupling, each started from r²SCAN, in our DFT code (2 atoms): 54 s on 16 vCPUs (Intel Xeon)."]}